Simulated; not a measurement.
{"formula": "Fr2KLaCl6", "space_group": "Fm-3m", "property": "Bader charges", "method": {"name": "r²SCAN+rVV10, with Bader's analysis of the density", "program": "our DFT code", "known_error": "In our tests on over 100 crystals, our DFT code's and VASP's mean charges of an element differed by 0.01 e in the median, and by about 0.3 e at most, in perchlorates, where our DFT code's match a calculation with all the electrons."}, "notes": ["A Bader charge is not an oxidation state: in a salt it's usually smaller, and in an alloy it also counts how the atoms share the space.", "Our own script averages the atoms' charges, and gives any maximum of the density on a bond between two like atoms of a non-metal or metalloid to those atoms.", "The values leave out spin–orbit coupling.", "The remaining notes are on the crystal's structure and ground state.", "Nearly all the compounds of Fr from which the hull is built are copies of like elements' compounds, so a missing competing phase is likelier than usual.", "The gap of a halide in r²SCAN+rVV10 is typically 25 to 35% too narrow, by our tests."], "values": {"mean_charges_e": {"Fr": 0.91, "K": 0.84, "La": 2.1, "Cl": -0.79}, "mean_basin_volumes_Å3": {"Fr": 48.5, "K": 18.9, "La": 20.1, "Cl": 38.1}}, "structure": {"cell": {"a": 11.384}, "sites": [["Fr", "8c", 0.25, 0.25, 0.25], ["K", "4a", 0, 0, 0], ["La", "4b", 0.5, 0.5, 0.5], ["Cl", "24e", 0.2578, 0, 0]], "relaxed_in": "r²SCAN+rVV10", "starting_structure": "a guess, made by putting other elements into another crystal's structure, with its cell estimated from like compounds, by learned potentials and a fit to DFT's volumes"}, "ground_state": {"method": "r²SCAN+rVV10", "program": "our DFT code", "energy_above_hull_meV_per_atom": 30, "magnetic_order": "none"}, "run_times": {"this_property": ["Our DFT code, r²SCAN+rVV10 single point with Bader charges (10 atoms, 5×5×5 k-mesh): 25 s on 4 vCPUs (Intel Xeon)."]}}